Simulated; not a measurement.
{"material": "Ibam Ba₂ZnBi₂(010) on Fm-3m SrO(100)", "family": "junctions of semiconductors and insulators", "design": {"substrate": "SrO", "film": "Ba2ZnBi2", "fit": 1}, "method": "One abrupt interface between two stoichiometric slabs in vacuum, at 0 K, with the film strained to the substrate. Indices are on the axes of each space group's standard setting. Each crystal was relaxed beforehand in r²SCAN+rVV10 in VASP. The learned potential PET-MAD ranked its faces and endings, and with D3 chose the arrangement, and but for magnetic metals and some other magnets set the film's thinning and inner displacements and each slab's far face, which DFT holds as they are. r²SCAN+rVV10 in our DFT code (PAW, 480 eV, dipole correction) relaxed up to 6 Å on each side of the interface, and the same atoms of each slab alone, for up to three pairs of endings. The values are those of the pair with the highest work of separation less the cost of its two cuts, which is the potential's less what the bare slabs gain in DFT. Band edges are those of the unstrained bulk crystals in HSE06, plus any spin–orbit shift from r²SCAN in VASP, lined up by the atoms' potentials in each slab's middle, and followed to the interface along any field there.", "check_against_measurements": {"summary": "The valence offsets were compared with published measurements on 103 pairs, whatever face was measured, and the conduction offsets on 40, many of them derived from measured gaps. They were 0.91 and 0.93 eV off (root mean square). Half of the valence offsets were within 0.38 eV, but 19 missed by over 1 eV, and the worst by 3.9 eV. Sorted afterwards, those with a face that is said to be made neutral by a partly filled plane, or with a warning of a field, did no better than predicting no change, and those with a gap of over 6 eV were about 1.2 eV off. The work and the dipole are unchecked. About a fifth of the library was added after this comparison: most of its magnets, ordered alloys and semimetals, every crystal of over 24 atoms, and those with Pr, Nd or a noble gas.", "properties": {"valence offset": {"bar": "missed, with a mean error in a change of 0.92 eV, against a bar of 0.35 and 1.76 for predicting no change", "least_change_taken_as_resolved": "0.95 eV"}, "conduction offset": {"bar": "missed, with a mean error in a change of 0.70 eV, against a bar of 0.35 and 1.42 for predicting no change", "least_change_taken_as_resolved": "0.95 eV"}}}, "known_limit": "Our DFT code often warns that a k-mesh, which is shifted off Γ, lacks the crystal's symmetry. For 107 bulk crystals with that warning, the HSE06 gaps were within 0.1 eV of VASP's. Its effect on the slabs is untested.", "warnings": ["Spin–orbit coupling may close or invert Ba₂ZnBi₂'s gap, which these edges don't allow for, so they may be out by a few tenths of an eV.", "Nothing tests how far the two crystals would react in time, or whether this interface could be grown. Other faces, endings or oxygen contents can give very different values."], "substrate": {"formula": "SrO", "space_group": "Fm-3m", "lattice_lengths_A": [5.149, 5.149, 5.149], "face": "(100)", "cells_in_the_ending": 1, "outer_planes_before_relaxing": "SrO, SrO at 2.6 Å", "on_the_relaxed_bare_face": "each element's outermost atom lies at a depth of 0.0 Å for Sr and 0.1 Å for O", "hse06_gap_eV": 4.77, "r2scan_rvv10_gap_without_spin_orbit_coupling_eV": 3.75, "spin_orbit_coupling_included": true, "bare_ionisation_energy_eV": 4.81, "bare_electron_affinity_eV": 0.04}, "film": {"formula": "Ba2ZnBi2", "space_group": "Ibam", "lattice_lengths_A": [7.304, 14.387, 7.094], "face": "(010)", "cells_in_the_ending": 1, "outer_planes_before_relaxing": "Ba₂, Bi₂ at 0.3 Å, Zn₂ at 1.9 Å", "on_the_relaxed_bare_face": "each element's outermost atom lies at a depth of 0.0 Å for Ba, 0.2 Å for Bi and 1.8 Å for Zn", "note": "The lattice lengths are the unstrained crystal's, and the bare levels the strained film's.", "hse06_gap_eV": 0.03, "r2scan_rvv10_gap_without_spin_orbit_coupling_eV": 0.37, "spin_orbit_coupling_included": true, "bare_ionisation_energy_eV": 2.64, "bare_electron_affinity_eV": 2.61}, "fit": "1 cell of Ba₂ZnBi₂(010) on 4 of SrO(100), with [100] along [011], in 53.0 Å² and 96 atoms; the film is strained by +2.6% and −0.3% in the plane and −0.3% along its normal", "values": {"valence_offset_eV": 3.28, "conduction_offset_eV": -1.46, "work_of_separation_J_per_m2": 0.58, "shortest_distance_across_A": 2.77, "interface_dipole_eV": 1.11, "alignment": "straddling (type I), with the lower conduction edge in Ba₂ZnBi₂ and the higher valence edge in Ba₂ZnBi₂"}, "standard_errors": {}, "definitions": {"valence_offset_eV": "The film's valence edge less the substrate's.", "conduction_offset_eV": "The film's conduction edge less the substrate's.", "work_of_separation_J_per_m2": "The energy to part the interface into two relaxed slabs, with the film still strained.", "shortest_distance_across_A": "The shortest distance between an atom of the substrate and one of the film.", "interface_dipole_eV": "How far joining raises the film's levels against the substrate's, from where a common vacuum level puts them."}, "search": ["the learned potential PET-MAD, with D3's dispersion, relaxed 32 placings, and has a work of separation of 0.60 J/m² for this one", "SrO ends, before relaxing and in one cell of its face, in SrO, SrO at 2.6 Å", "Ba₂ZnBi₂ ends, before relaxing and in one cell of its face, in Ba₂, Bi₂ at 0.3 Å, Zn₂ at 1.9 Å"], "other_endings": [], "bonding": "shortest distance across 2.77 Å (Ba–O, the film's atom first); contacts within 1.17 times their covalent radii and 0.7 Å of both atoms' shortest: Ba–O 3.8 per nm² at 2.77 Å, Bi–Sr 7.5 per nm² at 3.88–3.90 Å", "structure": {"cell_A": [[7.282, 0.0, 0.0], [0.0, 7.282, 0.0], [0.0, 0.0, 57.6]], "symbols": "Sr O Sr O Sr O Sr O Sr O Sr O Sr O Sr O Sr O Sr O Sr O Sr O Sr O Sr O Sr O Sr O Sr O Sr O Sr O Sr O Sr O Sr O Sr O Sr O Sr O Sr O Sr O Sr O Ba Ba Bi Bi Zn Zn Bi Bi Ba Ba Ba Ba Bi Bi Zn Zn Bi Bi Ba Ba Ba Ba Bi Bi Zn Zn Bi Bi Ba Ba Ba Ba Bi Bi Zn Zn Bi Bi Ba Ba", "substrate_atoms": 56, "positions_from_the_learned_potential_A": [[7.28, 0.0, 6.93], [1.82, 1.82, 7.0], [1.82, 1.82, 9.48], [7.28, 0.0, 9.49], [0.0, 0.0, 12.07], [1.82, 1.82, 12.07], [1.82, 1.82, 14.64], [0.0, 0.0, 14.64], [0.0, 0.0, 17.21], [1.82, 1.82, 17.21], [1.84, 1.82, 19.8], [0.0, 7.28, 19.8], [0.0, 7.28, 22.3], [1.78, 1.82, 22.62], [7.28, 3.64, 6.93], [1.82, 5.46, 7.0], [1.82, 5.46, 9.48], [7.28, 3.64, 9.49], [-0.0, 3.64, 12.07], [1.82, 5.46, 12.07], [1.82, 5.46, 14.64], [-0.0, 3.64, 14.64], [-0.0, 3.64, 17.21], [1.82, 5.46, 17.21], [1.84, 5.46, 19.76], [0.0, 3.64, 19.81], [0.01, 3.64, 22.31], [1.79, 5.47, 22.13], [3.64, 0.0, 6.93], [5.46, 1.82, 7.0], [5.46, 1.82, 9.48], [3.64, 0.0, 9.49], [3.64, -0.0, 12.07], [5.46, 1.82, 12.07], [5.46, 1.82, 14.64], [3.64, -0.0, 14.64], [3.64, -0.0, 17.21], [5.46, 1.82, 17.21], [5.44, 1.82, 19.76], [3.64, 7.28, 19.83], [3.64, 7.28, 22.48], [5.49, 1.82, 22.13], [3.64, 3.64, 6.93], [5.46, 5.46, 7.0], [5.46, 5.46, 9.48], [3.64, 3.64, 9.49], [3.64, 3.64, 12.07], [5.46, 5.46, 12.07], [5.46, 5.46, 14.64], [3.64, 3.64, 14.64], [3.64, 3.64, 17.21], [5.46, 5.46, 17.21], [5.45, 5.46, 19.8], [3.64, 3.64, 19.83], [3.65, 3.63, 22.48], [5.5, 5.46, 22.62], [2.07, 5.42, 50.66], [5.22, 1.79, 50.67], [1.51, 1.79, 50.41], [5.78, 5.43, 50.41], [0.0, 3.61, 48.76], [0.0, 7.25, 48.76], [5.76, 1.79, 47.18], [1.51, 5.42, 47.17], [5.14, 5.42, 46.84], [2.14, 1.79, 46.83], [5.78, 1.79, 43.53], [1.5, 5.42, 43.53], [5.14, 5.44, 43.22], [2.14, 1.77, 43.22], [3.64, 7.24, 41.6], [3.64, 3.6, 41.6], [2.14, 5.41, 39.98], [5.14, 1.8, 39.98], [1.5, 1.78, 39.67], [5.78, 5.43, 39.66], [2.14, 5.43, 36.36], [5.14, 1.78, 36.36], [1.5, 1.8, 36.05], [5.78, 5.41, 36.05], [0.0, 3.6, 34.43], [7.28, 7.24, 34.44], [5.78, 1.77, 32.81], [1.5, 5.44, 32.81], [5.14, 5.42, 32.5], [2.14, 1.79, 32.5], [5.76, 1.79, 29.18], [1.51, 5.43, 29.18], [5.15, 5.43, 28.87], [2.12, 1.8, 28.87], [3.64, 7.26, 27.27], [3.64, 3.61, 27.27], [2.15, 5.44, 25.55], [5.12, 1.79, 25.55], [1.54, 1.8, 25.33], [5.73, 5.44, 25.34]], "relaxed_positions_A": [[7.28, 0.0, 6.93], [1.82, 1.82, 7.0], [1.82, 1.82, 9.48], [7.28, 0.0, 9.49], [0.0, 0.0, 12.07], [1.82, 1.82, 12.07], [1.82, 1.82, 14.64], [0.0, 0.0, 14.64], [0.0, 0.0, 17.21], [1.82, 1.82, 17.21], [1.84, 1.82, 19.8], [-0.0, 7.28, 19.8], [-0.0, 7.28, 22.3], [1.78, 1.82, 22.6], [7.28, 3.64, 6.93], [1.82, 5.46, 7.0], [1.82, 5.46, 9.48], [7.28, 3.64, 9.49], [0.0, 3.64, 12.07], [1.82, 5.46, 12.07], [1.82, 5.46, 14.64], [0.0, 3.64, 14.64], [0.0, 3.64, 17.21], [1.82, 5.46, 17.21], [1.84, 5.46, 19.76], [0.0, 3.64, 19.8], [0.0, 3.64, 22.3], [1.8, 5.46, 22.11], [3.64, 0.0, 6.93], [5.46, 1.82, 7.0], [5.46, 1.82, 9.48], [3.64, 0.0, 9.49], [3.64, 0.0, 12.07], [5.46, 1.82, 12.07], [5.46, 1.82, 14.64], [3.64, 0.0, 14.64], [3.64, 0.0, 17.21], [5.46, 1.82, 17.21], [5.44, 1.82, 19.76], [3.64, 7.28, 19.81], [3.64, 7.28, 22.46], [5.49, 1.82, 22.11], [3.64, 3.64, 6.93], [5.46, 5.46, 7.0], [5.46, 5.46, 9.48], [3.64, 3.64, 9.49], [3.64, 3.64, 12.07], [5.46, 5.46, 12.07], [5.46, 5.46, 14.64], [3.64, 3.64, 14.64], [3.64, 3.64, 17.21], [5.46, 5.46, 17.21], [5.45, 5.46, 19.8], [3.64, 3.64, 19.81], [3.64, 3.63, 22.46], [5.5, 5.46, 22.6], [2.07, 5.43, 50.67], [5.22, 1.79, 50.67], [1.51, 1.79, 50.41], [5.78, 5.44, 50.42], [0.0, 3.61, 48.77], [0.0, 7.26, 48.77], [5.76, 1.79, 47.18], [1.51, 5.43, 47.18], [5.14, 5.43, 46.85], [2.14, 1.8, 46.84], [5.78, 1.79, 43.54], [1.5, 5.43, 43.54], [5.14, 5.44, 43.23], [2.14, 1.78, 43.23], [3.64, 7.25, 41.6], [3.64, 3.61, 41.61], [2.14, 5.42, 39.99], [5.14, 1.8, 39.99], [1.5, 1.79, 39.68], [5.78, 5.44, 39.67], [2.14, 5.43, 36.37], [5.14, 1.79, 36.37], [1.5, 1.8, 36.06], [5.78, 5.42, 36.06], [0.0, 3.61, 34.43], [7.28, 7.25, 34.44], [5.78, 1.78, 32.82], [1.5, 5.45, 32.82], [5.14, 5.43, 32.51], [2.14, 1.8, 32.5], [5.77, 1.8, 29.19], [1.51, 5.44, 29.19], [5.14, 5.44, 28.91], [2.14, 1.8, 28.91], [3.64, 7.26, 27.29], [3.64, 3.62, 27.29], [2.16, 5.44, 25.56], [5.12, 1.8, 25.56], [1.57, 1.8, 25.36], [5.71, 5.44, 25.36]], "largest_force_eV_per_A": 0.036}, "run_times": ["structure search with the learned potential PET-MAD and D3 (96 atoms): 95 s on 16 vCPUs (Intel Xeon).", "r²SCAN+rVV10 potentials and edges of a bulk crystal in our DFT code, 2 runs (2 to 10 atoms): 6 to 13 s each on 16 vCPUs (AMD EPYC, Intel Xeon).", "HSE06 band edges of a bulk crystal in our DFT code, 2 runs (2 to 10 atoms): 6 to 21 s each on 16 vCPUs (AMD EPYC, Intel Xeon).", "r²SCAN+rVV10 relaxation of a slab in our DFT code, 3 runs (40 to 96 atoms): 25 to 153 s each on 16 vCPUs (AMD EPYC, Intel Xeon).", "r²SCAN+rVV10 single point of a slab in our DFT code, 3 runs (40 to 96 atoms): 27 to 743 s each on 16 vCPUs (AMD EPYC, Intel Xeon)."]}